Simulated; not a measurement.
{"property": "nucleation of a metal on a surface: a small cluster, flat against heaped", "metal": "Cu", "atoms": 6, "substrate": "Si(110), with one H on each top Si atom", "series": ["Cu clusters on Si(110), with one H on each top Si atom, by the number of atoms", "Clusters of 6 atoms on Si(110), with one H on each top Si atom, by the metal", "Clusters of 6 Cu atoms, by the substrate"], "slab": "The slab was cut from the bulk crystal, with 5 atomic layers and an H-capped back. The lowest layer and its H are held. Its cell has 84 atoms.", "method": "Plane-wave PAW DFT, with a dipole correction, a 2×2 k-mesh shifted off Γ and 0.03 eV of Gaussian smearing, from which the energies are extrapolated to none. r²SCAN+rVV10 (cutoff 510 eV) chose the structures. PBEsol (510 eV) and rev-vdW-DF2 (510 eV) relaxed those again wherever they give a value, with no wider search. All are on r²SCAN+rVV10's lattice. HSE06+D3(BJ) (510 eV) gives single points on r²SCAN+rVV10's structures. In the DFT code each final energy had a search for lower electronic states with collinear spins, which doesn't try every magnetic order. There is no spin–orbit, zero-point or thermal term, and no vibrations were calculated. The free atom is in each method's lowest state, which needn't be the real atom's.", "search": "The learned potentials PET-MAD-S v1.6.0 and PET-OMat-S v1.0.0 (with D3) and a third one relaxed 490 random, grown and altered starts, and any that split or came within 4.3 Å of its periodic image was dropped. r²SCAN+rVV10 at 450 eV on a 1×1 k-mesh shifted off Γ began to relax 23 of their low structures, and went on with 11, of which 5 had the full settings. A potential also chose some of the relaxations' steps, but every structure here ends on DFT's own forces (at most 0.06 eV/Å, or 0.08 in the other relaxed methods).", "definitions": "A cluster is heaped if an atom sits on top of others, or stands over 1.2 Å above one and clearly further from the slab, so an upright one counts. Any other is called flat, and can be tilted, puckered or even three-dimensional. Either may be a saddle. One under which a bond of the slab has parted counts apart, as reacted. Reactions, alloying and defects weren't searched for. But for their difference, the energies are of the lower of flat and heaped, and a positive binding is a gain.", "known_errors": "This method missed our own marks against measurements. In r²SCAN+rVV10, dimers' binding on metals had a median error of 47% (0.09 eV; always guessing the measured median gives 34%), too strong in 6 of 14, with the right sign in 10 of 11 changes over 0.1 eV. Lone atoms' binding, nearly all on metals, had a median error of 26% (0.53 eV; always guessing the measured median gives 15%), too strong in 21 of 26, with the right sign in 48 of 62 changes over 0.1 eV. Whether the flat cluster of six is the lower gave the observed wetting in 50 of 59 pairs, and wrongly said 'wets' in 9 and 'does not wet' in 0, while guessing that metals alone are wetted gets 50. No nitride, silica or passivated face was among these. A search of twice the effort from another seed, on 25 random pairs of this sort, ended over 0.1 eV lower for 8 of 129 structures and as much higher for 1 (by at most 1.2 eV, or 11% of that one's binding against free atoms). It found 6 forms that the first hadn't, and missed 3. With a denser mesh (and a metal one layer thicker) or a wider sheet, the binding per atom of 12 clusters of four against free atoms moved by at most 0.09 eV (2%). Heaped less flat moved by at most 0.11 eV (10% of its mean size), but for one case whose new search missed the lowest heap, by 2.0 eV.", "doubts": ["Some of these results are doubtful; see the notes after them."], "energies_eV": {"binding per atom, against lone adatoms": {"r²SCAN+rVV10": 0.82, "PBEsol": 0.61, "rev-vdW-DF2": 0.91, "HSE06+D3(BJ)": 0.84}, "binding of the last atom, against a lone adatom": {"r²SCAN+rVV10": 1.96, "PBEsol": 1.96, "rev-vdW-DF2": 1.75}, "energy per atom over the bulk metal": {"r²SCAN+rVV10": 1.52, "PBEsol": 1.33, "rev-vdW-DF2": 1.35}, "binding per atom, against free atoms": {"r²SCAN+rVV10": 2.61, "PBEsol": 2.74, "rev-vdW-DF2": 2.25, "HSE06+D3(BJ)": 2.13}, "binding against two clusters, of 4 and 2 atoms": {"r²SCAN+rVV10": 1.68, "PBEsol": 1.67, "rev-vdW-DF2": 1.57, "HSE06+D3(BJ)": 1.47}, "binding against two clusters, of 3 and 3 atoms": {"r²SCAN+rVV10": 2.6, "rev-vdW-DF2": 2.15}}, "agreement_on_the_sign": {"binding per atom, against lone adatoms": "all 4 methods agree"}, "forms_not_found": {"flat": "Of the flat structures that r²SCAN+rVV10 followed, 7 reacted with the surface."}, "reacted_over_the_lowest_intact_in_r²SCAN+rVV10_eV": -3.54, "structures_in_r²SCAN+rVV10": {"surface_cell_ang": [[11.53, 0.0], [0.0, 10.87]], "heaped": {"shape": "three-dimensional", "raised_atoms": 1, "distances_between_neighbours_ang": [2.31, 2.32, 2.36, 2.36, 2.39, 2.4, 2.43, 2.45, 2.49, 2.51], "each_atom's_nearest_in_the_slab_ang": ["H 2.27", "H 1.73, Si 2.36, Si 2.47", "H 2.34, Si 2.45, Si 2.53, H 2.62", "H 1.57, Si 2.35", "H 1.60, H 1.82, Si 2.48", "H 1.66, Si 2.49"], "heights_over_the_clean_slab's_highest_atom_but_H_ang": [3.03, 2.1, 2.06, 1.71, 1.79, 2.0], "largest_move_of_a_slab_atom_but_H_ang": 0.14, "atoms'_Hirshfeld_moments_muB": [0.0, 0.0, 0.0, 0.0, 0.0, 0.0], "moment_of_the_cell_muB": 0.0, "highest_filled_and_lowest_empty_level_on_the_mesh_from_the_vacuum_eV": [-4.75, -3.84], "binding_within_the_cluster_lifted_off_and_frozen_eV": 12.18, "binding_of_that_frozen_cluster_to_the_slab_eV": 3.49, "distance_to_its_periodic_image_ang": 7.1, "atoms_from_its_middle_ang": ["Cu -0.03 0.09 0.91", "Cu 0.48 -1.97 -0.02", "Cu -1.86 -1.05 -0.05", "Cu 0.82 1.78 -0.40", "Cu -1.55 1.41 -0.32", "Cu 2.15 -0.26 -0.12"], "nearest_slab_atoms_ang": ["H 2.20 2.35 -0.88", "H -2.90 2.11 -0.83", "H 3.64 -0.14 -0.84", "H 1.30 -3.24 -0.85", "H -0.25 0.60 -1.29", "H -2.30 -3.19 -0.90", "Si 1.58 3.13 -2.17", "Si 1.44 -2.33 -2.15", "Si -0.46 -0.93 -2.06", "Si -2.35 2.99 -2.07", "Si 3.43 -1.07 -2.09", "Si -2.33 -2.36 -2.17", "H -4.31 -0.19 -0.88", "Si -4.29 -1.05 -2.11", "Si -0.42 4.34 -2.01"]}, "reacted": {"shape": "three-dimensional", "distances_between_neighbours_ang": [2.34, 2.37, 2.38, 2.38, 2.43, 2.45, 2.55, 2.64, 2.68, 2.7], "each_atom's_nearest_in_the_slab_ang": ["H 1.81, Si 2.43, Si 2.49, Si 2.66", "H 1.66, H 1.79, Si 2.33", "H 1.60, H 1.61", "H 1.89, Si 2.37, Si 2.38, Si 2.43", "H 1.65, H 1.81, Si 2.33", "H 1.66, H 1.72, Si 2.45, Si 2.49, Si 2.56"], "heights_over_the_clean_slab's_highest_atom_but_H_ang": [0.8, 2.18, 2.78, 1.36, 1.45, 1.47], "slab_bonds_parted": {"H–Si": 3}, "largest_move_of_a_slab_atom_but_H_ang": 0.23, "atoms'_Hirshfeld_moments_muB": [0.0, 0.0, 0.0, 0.0, 0.0, 0.0], "moment_of_the_cell_muB": 0.0, "highest_filled_and_lowest_empty_level_on_the_mesh_from_the_vacuum_eV": [-5.02, -3.69], "distance_to_its_periodic_image_ang": 5.7, "atoms_from_its_middle_ang": ["Cu 1.03 0.77 -0.87", "Cu -0.95 1.23 0.51", "Cu 0.99 -0.55 1.11", "Cu -0.93 -0.96 -0.31", "Cu -3.07 0.44 -0.23", "Cu 2.93 -0.94 -0.20"], "nearest_slab_atoms_ang": ["H -0.56 -0.26 1.40", "H 2.56 -0.74 1.41", "H -2.52 1.43 0.97", "H 4.62 -0.72 -0.43", "H -4.60 1.35 -0.49", "H 2.66 1.48 -0.55", "Si -2.89 -1.46 -1.56", "Si -0.78 2.34 -1.54", "Si -0.97 -2.93 -1.65", "Si 1.03 -1.54 -1.62", "Si 4.78 -1.66 -1.70", "Si 2.86 -3.02 -1.69", "Si 2.89 2.45 -1.77", "Si -4.65 2.34 -1.69", "H -0.93 -3.87 -0.49", "Si 1.00 -0.32 -3.64", "H 2.89 -3.92 -0.49", "Si 1.01 3.84 -1.74", "Si -0.89 1.09 -3.56", "Si 2.91 1.06 -3.65"]}}, "states_in_HSE06+D3(BJ)": {"heaped": {"moment_of_the_cell_muB": 0.0, "highest_filled_and_lowest_empty_level_on_the_mesh_from_the_vacuum_eV": [-4.77, -3.58]}, "clean slab": {"band_edges_from_the_vacuum_on_a_2x2_mesh_through_Gamma_eV": [-5.05, -3.4]}}, "lone_adatom": {"binding_against_the_free_atom_eV": {"r²SCAN+rVV10": 1.79, "PBEsol": 2.14, "rev-vdW-DF2": 1.34, "HSE06+D3(BJ)": 1.29}, "in_r²SCAN+rVV10": {"each_atom's_nearest_in_the_slab_ang": ["H 1.83, Si 2.35, Si 2.49, Si 2.49, Si 2.57, Si 2.66"], "heights_over_the_clean_slab's_highest_atom_but_H_ang": [-0.05], "largest_move_of_a_slab_atom_but_H_ang": 0.14, "bader_charge_e": 0.13, "atoms'_Hirshfeld_moments_muB": [0.1], "moment_of_the_cell_muB": 1.0, "highest_filled_and_lowest_empty_level_on_the_mesh_from_the_vacuum_eV": [-3.62, -3.42]}}, "free_atom's_unpaired_electrons": {"r²SCAN+rVV10": 1.0, "PBEsol": 1.0, "rev-vdW-DF2": 1.0, "HSE06+D3(BJ)": 1.0}, "bulk_metal_cohesive_energy_eV": {"r²SCAN+rVV10": 4.14, "PBEsol": 4.08, "rev-vdW-DF2": 3.6}, "clean_slab_in_r²SCAN+rVV10": {"band_edges_from_the_vacuum_on_a_2x2_mesh_through_Gamma_eV": [-4.82, -3.58]}, "other_runs": "Those of the lone adatom, the clean slab and the other references are in this pair's record of two atoms, and each smaller cluster's in its own.", "notes_on_the_results": {"doubts": ["The lowest cluster of 4 lies at another depth than this size's, by over 1.5 Å. So a binding that counts from such a one includes a change of place, and can be large and of either sign.", "With 5 and 6 Cu a learned potential gave a lower structure that came too near its periodic image, such as an endless chain, so a larger cell may hold a lower and longer shape.", "With 2, 3, 4, 5 and 6 Cu a reacted structure lies lower in r²SCAN+rVV10, so the intact ones that the energies use are only metastable."]}, "run_times": ["relaxations with a learned potential, and not DFT, 5 runs (90 atoms): 1 to 35 s each on one shared H100.", "search for a cluster's structures on the learned potential PET-MAD-S v1.6.0 (90 atoms): 866 s on 8 vCPUs (AMD EPYC).", "search for a cluster's structures on the learned potential PET-OMat-S v1.0.0 (90 atoms): 862 s on 8 vCPUs (AMD EPYC).", "r²SCAN+rVV10 points of a first look at a cluster, in the DFT code, 12 runs (90 atoms): 94 to 229 s each on 8 vCPUs (AMD EPYC, AMD EPYC 9755, Intel Xeon).", "r²SCAN+rVV10 points of a first look at a cluster (first steps chosen on PET-OMat-S v1.0.0, corrected to them), in the DFT code, 6 runs (90 atoms): 98 to 270 s each on 8 vCPUs (AMD EPYC, AMD EPYC 9755, Intel Xeon).", "r²SCAN+rVV10 points of a first look at a cluster (first steps chosen on PET-MAD-S v1.6.0, corrected to them), in the DFT code, 5 runs (90 atoms): 89 to 146 s each on 8 vCPUs (AMD EPYC, AMD EPYC 9755).", "r²SCAN+rVV10 points that relax a cluster, in the DFT code, 8 runs (90 atoms): 40 to 678 s each on 8 vCPUs (AMD EPYC, AMD EPYC 9755, Intel Xeon).", "r²SCAN+rVV10 points that relax a cluster (first steps chosen on PET-MAD-S v1.6.0, corrected to them), in the DFT code, 2 runs (90 atoms): 152 to 173 s each on 8 vCPUs (AMD EPYC, AMD EPYC 9755).", "r²SCAN+rVV10 points that relax a cluster, with the search for lower states, in the DFT code, 6 runs (90 atoms): 374 to 671 s each on 16 vCPUs (AMD EPYC 9755, Intel Xeon, Intel Xeon 6975P-C).", "r²SCAN+rVV10 points that relax a cluster, with the search for lower states (first steps chosen on PET-OMat-S v1.0.0, corrected to them), in the DFT code (90 atoms): 115 s on 16 vCPUs (AMD EPYC).", "PBEsol points that relax a cluster, with the search for lower states, in the DFT code (90 atoms): 245 s on 16 vCPUs (AMD EPYC).", "rev-vdW-DF2 points that relax a cluster, with the search for lower states, in the DFT code (90 atoms): 233 s on 16 vCPUs (Intel Xeon).", "HSE06+D3(BJ) single point of a cluster on its slab, with the search for lower states, in the DFT code (90 atoms): 43 s on one H100.", "r²SCAN+rVV10 single points of a cluster lifted off its slab, with the search for lower states, in the DFT code (6 atoms): 68 s on 8 vCPUs (AMD EPYC)."]}